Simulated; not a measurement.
{"formula": "La2Cr2Ge2N", "space_group": "C2/m", "property": "Bader charges", "method": {"name": "r²SCAN, with Bader's analysis of the density", "program": "our DFT code", "known_error": "In our tests on over 100 crystals, our DFT code's and VASP's mean charges of an element differed by 0.01 e in the median, and by about 0.3 e at most, in perchlorates, where our DFT code's match a calculation with all the electrons."}, "notes": ["A Bader charge is not an oxidation state: in a salt it's usually smaller, and in an alloy it also counts how the atoms share the space.", "Our own script averages the atoms' charges, and gives any maximum of the density on a bond between two like atoms of a non-metal or metalloid to those atoms.", "Electrons between the atoms, as in an electride, count as an atom's unless the density has a maximum there.", "The remaining notes are on the crystal's structure and ground state.", "r²SCAN can give a metal moments that are too large, or that the real one lacks, and can choose the wrong order."], "values": {"mean_charges_e": {"La": 1.51, "Cr": 0.62, "Ge": -1.26, "N": -1.74}, "mean_basin_volumes_Å3": {"La": 21.7, "Cr": 13.9, "Ge": 24.9, "N": 14.0}}, "structure": {"cell": {"a": 11.395, "b": 4.004, "c": 7.425, "beta": 127.16}, "sites": [["La", "4i", 0.4345, 0, 0.7166], ["Cr", "4i", 0.1995, 0, 0.0776], ["Ge", "4i", 0.1427, 0, 0.6795], ["N", "2a", 0, 0, 0]], "relaxed_in": "r²SCAN", "starting_structure": "a guess, made by putting other elements into a known structure and scaling its cell"}, "ground_state": {"method": "r²SCAN", "program": "our DFT code", "energy_above_hull_meV_per_atom": 6, "magnetic_order": "antiferromagnetic"}, "run_times": {"this_property": ["Our DFT code, r²SCAN single point with Bader charges (7 atoms, 672 k-points, spin-polarised): 73 s on 16 vCPUs (AMD EPYC)."]}}